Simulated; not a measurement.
{"material": "amorphous Si₅₆La₃₀Al₁₄ oxide", "family": "silicate, aluminate and oxynitride glasses", "design": {"Al": 14, "Mg": 0, "Sr": 0, "La": 30, "Y": 0, "Sc": 0, "Ta": 0, "Ti": 0, "nitrogen": 0}, "nominal_atomic_percent": {"Si": 20.14, "La": 10.79, "Al": 5.04, "O": 64.03}, "method": "One small cell of this glass, which a learned potential quenched from the melt. r²SCAN in the DFT code relaxed the atoms without spin, in a cell whose volume the potential had set, and HSE06 was run on the result. A gap lies between a cell's highest filled and lowest empty levels at Γ, so tail and defect states count. The formation energy is from the elements' crystals and O₂ and N₂ molecules, with no correction. The quench is many orders of magnitude faster than any real melt's, and the glass has no hydrogen or pores, so a deposited film may be denser or lighter. This composition may crystallise or unmix when it is really melted.", "check_against_measurements": "None of these values has been checked against measurements.", "atoms_in_the_cell": {"Al": 4, "La": 8, "O": 50, "Si": 16}, "shows_crystalline_order": false, "formation_energy_ev_per_atom": -3.163, "r2scan_gap_ev": 4.365, "hse06_gap_ev": 5.561, "relaxation": {"converged": true, "steps": 7, "energy_change_ev": -0.134, "largest_force_left_ev_per_angstrom": 0.022}, "structure_from_the_learned_potential": {"cubic_cell_side_angstrom": 10.444, "positions_angstrom": {"Al": [[5.149, 1.374, 9.986], [1.211, 10.342, 8.812], [8.546, 9.306, 9.528], [5.988, 9.454, 8.166]], "La": [[10.411, 8.792, 1.88], [1.552, 1.732, 3.035], [3.944, 5.014, 7.249], [9.722, 3.437, 5.743], [6.521, 3.672, 3.451], [3.709, 5.165, 0.464], [0.172, 6.091, 9.014], [7.242, 4.304, 8.436]], "O": [[7.997, 7.498, 5.889], [4.555, 9.636, 4.122], [7.608, 1.759, 2.014], [1.344, 1.352, 9.812], [8.578, 0.291, 0.12], [6.693, 8.773, 9.747], [9.011, 1.629, 7.094], [2.462, 8.092, 4.898], [7.707, 9.748, 7.844], [6.05, 6.797, 4.268], [0.054, 5.228, 1.321], [6.717, 2.221, 10.07], [8.567, 5.395, 10.076], [5.23, 1.722, 3.676], [9.58, 8.082, 10.264], [9.373, 8.148, 3.656], [9.985, 9.924, 8.415], [0.167, 7.275, 5.808], [2.338, 4.069, 2.22], [7.732, 4.905, 5.119], [8.285, 2.167, 4.387], [2.331, 2.769, 7.731], [3.844, 7.533, 2.833], [1.16, 6.254, 3.47], [2.151, 9.731, 2.847], [5.114, 4.844, 9.222], [9.834, 0.539, 2.859], [2.781, 6.586, 8.808], [0.192, 3.683, 3.499], [1.768, 4.152, 9.749], [4.494, 8.565, 8.002], [6.063, 5.941, 6.814], [6.155, 8.065, 1.841], [9.483, 4.796, 7.616], [9.427, 9.699, 5.807], [1.386, 1.999, 5.301], [8.027, 4.615, 2.14], [7.196, 10.292, 3.66], [5.283, 5.477, 2.186], [9.168, 2.982, 0.338], [5.12, 10.367, 0.531], [3.741, 2.421, 10.052], [2.131, 9.015, 9.469], [3.803, 1.498, 6.118], [5.296, 0.71, 8.291], [4.3, 7.862, 0.044], [6.056, 0.417, 5.895], [2.158, 5.563, 5.863], [5.728, 3.018, 6.968], [1.811, 0.213, 7.234]], "Si": [[9.035, 0.047, 7.163], [8.326, 0.99, 3.301], [8.064, 1.765, 0.457], [3.397, 8.07, 9.099], [5.728, 0.314, 4.258], [5.383, 6.969, 2.8], [3.239, 8.817, 3.655], [0.962, 4.824, 2.661], [2.271, 1.572, 6.575], [5.571, 8.812, 0.519], [5.258, 1.504, 6.805], [9.331, 8.162, 5.248], [6.983, 6.286, 5.529], [1.521, 6.762, 5.021], [9.011, 4.555, 0.918], [2.229, 2.645, 9.405]]}}, "structure_relaxed_by_dft": {"cubic_cell_side_angstrom": 10.444, "positions_angstrom": {"Al": [[5.144, 1.371, 10.016], [1.221, 10.339, 8.783], [8.54, 9.327, 9.533], [5.99, 9.492, 8.132]], "La": [[10.324, 8.886, 1.879], [1.605, 1.757, 3.067], [3.94, 5.029, 7.228], [9.75, 3.475, 5.728], [6.528, 3.709, 3.484], [3.717, 5.195, 0.42], [0.154, 6.053, 9.004], [7.248, 4.271, 8.407]], "O": [[7.975, 7.523, 5.888], [4.565, 9.612, 4.127], [7.582, 1.766, 2.061], [1.364, 1.348, 9.775], [8.595, 0.279, 0.178], [6.68, 8.819, 9.735], [9.073, 1.645, 7.117], [2.479, 8.032, 4.884], [7.718, 9.783, 7.847], [6.059, 6.734, 4.237], [0.07, 5.19, 1.296], [6.719, 2.201, 10.104], [8.565, 5.353, 10.066], [5.251, 1.718, 3.73], [9.555, 8.097, 10.284], [9.306, 8.137, 3.631], [9.987, 9.91, 8.428], [0.132, 7.275, 5.753], [2.342, 4.056, 2.213], [7.763, 4.907, 5.174], [8.232, 2.2, 4.449], [2.413, 2.739, 7.734], [3.862, 7.526, 2.808], [1.148, 6.211, 3.463], [2.158, 9.71, 2.854], [5.114, 4.805, 9.188], [9.82, 0.585, 2.922], [2.816, 6.595, 8.804], [0.184, 3.641, 3.462], [1.789, 4.149, 9.714], [4.506, 8.586, 7.978], [6.05, 5.96, 6.799], [6.171, 8.085, 1.832], [9.467, 4.846, 7.598], [9.421, 9.702, 5.806], [1.413, 2.08, 5.315], [8.047, 4.619, 2.165], [7.207, 10.296, 3.704], [5.296, 5.488, 2.121], [9.156, 2.96, 0.367], [5.102, 10.375, 0.577], [3.742, 2.425, 10.106], [2.158, 9.029, 9.432], [3.799, 1.417, 6.078], [5.28, 0.737, 8.307], [4.311, 7.875, 0.03], [6.053, 0.369, 5.941], [2.075, 5.527, 5.877], [5.696, 3.014, 6.913], [1.754, 0.218, 7.186]], "Si": [[9.065, 0.065, 7.167], [8.31, 1.029, 3.359], [8.054, 1.758, 0.512], [3.419, 8.085, 9.076], [5.73, 0.298, 4.288], [5.404, 6.958, 2.766], [3.241, 8.793, 3.653], [0.961, 4.79, 2.647], [2.281, 1.566, 6.568], [5.572, 8.829, 0.517], [5.24, 1.496, 6.799], [9.306, 8.18, 5.222], [6.991, 6.283, 5.528], [1.495, 6.734, 5.009], [9.01, 4.534, 0.934], [2.256, 2.641, 9.4]]}}, "run_times": ["a learned potential's quench at 7 K/ps in LAMMPS, 4 melts to a run, 4 runs (398 to 403 atoms): 3,530 to 3,688 s each on 4 vCPUs (AMD EPYC).", "a learned potential's quench of 6 small cells in LAMMPS (78 atoms): 297 s on 4 vCPUs (AMD EPYC).", "r²SCAN relaxation, 6 runs (78 to 83 atoms): 19 to 92 s each on 16 vCPUs (AMD EPYC, Intel Xeon).", "r²SCAN single point, 6 runs (78 to 83 atoms): 6 to 11 s each on 16 vCPUs (AMD EPYC, Intel Xeon).", "HSE06 single point, 6 runs (78 to 83 atoms): 13 to 23 s each on 16 vCPUs (AMD EPYC, Intel Xeon)."]}